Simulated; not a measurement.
{"formula": "GaSiS3", "space_group": "P-31m", "property": "dielectric response", "method": {"name": "r²SCAN perturbation theory for the field, and r²SCAN+rVV10 finite displacements for the vibrations, at 0 K", "program": "dft", "known_error": "In our tests against measurements, in r²SCAN, electronic permittivities of main-group and closed-shell compounds were typically 4% too high (65 crystals), and static ones under 20 were 4% off (85, mostly measured at room temperature)."}, "notes": ["The indices and the reflectance, at normal incidence, hold well below the gap and above the vibrations, and the polarisability is by Clausius and Mossotti's relation. A single permittivity is a mean over directions, and the single index and the reflectance follow from the mean electronic permittivity. The principal indices are listed lowest first, and the birefringence is their spread.", "Tensors have x along a and y in the plane of a and b, and a Born tensor is that of the atom at its site's listed position, with a row for each direction of the field.", "The listed frequencies are harmonic, at Γ and transverse, with each degenerate set given once. Stability away from Γ wasn't calculated.", "The remaining notes are on the crystal's structure and ground state.", "The gap in r²SCAN+rVV10 is typically 20 to 30% too narrow, by our tests."], "structure": {"cell": {"a": 5.981, "c": 6.436}, "sites": [["Ga", "2c", "1/3", "2/3", 0], ["Si", "2e", 0, 0, 0.173], ["S", "6k", 0.3483, 0, 0.2448]], "relaxed_in": "r²SCAN+rVV10", "starting_structure": "a guess, made by putting other elements into a structure that a learned potential had relaxed, and scaling its cell"}, "values": {"static_permittivity": 14.0, "electronic_permittivity": 6.88, "ionic_permittivity": 7.09, "refractive_index": 2.62, "principal_refractive_indices": [2.154, 2.829, 2.829], "birefringence": 0.676, "reflectance_below_the_gap": 0.201, "electronic_polarisability_Å3_per_formula_unit": 15.8, "static_permittivity_tensor": [[18.3, 0, 0], [0, 18.3, 0], [0, 0, 5.29]], "electronic_permittivity_tensor": [[8.0, 0, 0], [0, 8.0, 0], [0, 0, 4.64]], "born_charges_e": [{"site": "Ga", "mean": 3.29, "tensor": [[4.04, 0, 0], [0, 4.04, 0], [0, 0, 1.79]]}, {"site": "Si", "mean": 2.07, "tensor": [[2.78, 0, 0], [0, 2.78, 0], [0, 0, 0.67]]}, {"site": "S", "mean": -1.79, "tensor": [[-2.73, 0, 0.33], [0, -1.82, 0], [0.22, 0, -0.82]]}], "infrared_active_frequencies_cm-1": [148, 151, 192, 262, 300, 414, 528], "permittivity_that_each_adds": [4.76, 0.01, 1.24, 0.28, 0.19, 0.02, 0.59], "other_optical_frequencies_cm-1": [79, 117, 168, 223, 233, 250, 268, 276, 372, 518, 591], "highest_polar_longitudinal_frequency_cm-1": 560}, "ground_state": {"method": "r²SCAN+rVV10", "program": "dft", "energy_above_hull_meV_per_atom": 107, "magnetic_order": "none"}, "notes_on_the_results": {"notes": ["Of the 7.09 that the ions add to the mean permittivity, 4.76 comes from the vibration at 148 cm⁻¹ (kinetic energy 62% Ga, 28% S and 10% Si), 1.24 from that at 192 cm⁻¹ (95% S) and 0.59 from that at 528 cm⁻¹ (61% Si and 39% S). The polar vibrations' mean frequency, weighted by what each adds and taken over inverse squares, is 165 cm⁻¹.", "The lowest optical vibration's kinetic energy is 91% Ga, and the highest one's 94% Si.", "The structure's symmetry forbids piezoelectricity."]}, "run_times": {"this_property": ["r²SCAN+rVV10 finite-difference Γ-point phonons with their ground state (10 atoms, 81 k-points): 42 s on 16 vCPUs (Intel Xeon).", "r²SCAN DFPT permittivity and Born charges with their ground state (10 atoms, 81 k-points, further k-points of its own for the field's response): 11 s on 16 vCPUs (AMD EPYC).", "Together these used 14 vCPU-minutes."]}}